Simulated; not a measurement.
{"property": "structure and energy of a dislocation's core", "host": "CdTe", "host_structure": "zinc-blende", "dislocation": "perfect screw dislocation", "burgers_vector": "1/2⟨110⟩, 4.64 Å long", "line": "⟨110⟩", "form": "another bonding, which relaxed from the start 'glide set, reconstructed with a double period'", "series": "The perfect screw dislocation by host and by form, and the dislocations of CdTe.", "cell": "A periodic cell of 288 atoms, 9.3 Å long along the line, has two straight dislocations of opposite sign. Each lies 23 Å from the nearest other, and the cell was strained to cancel its mean stress, except along the line. They were begun undissociated, and the cell is too small for widely split partials.", "method": "Plane-wave PAW DFT, at 0 K, with no vibrations or spin–orbit coupling. Every run has a cutoff of 330 eV (the middle of its fade, and below the program's default for many elements), with the DFT code's larger frozen core for Cd and Te, and Gaussian smearing of 0.01 eV. r²SCAN relaxed the structures, at its own lattice. The values in HSE06 and a dielectric-dependent r²SCAN hybrid (13.3% exact exchange, which is 1/ε∞ in r²SCAN) are single points on those. Each supercell's energy follows the DFT code's search for lower electronic states, magnetic ones included. Forces are under 0.005 eV/Å on a 1×1×2 k-mesh that is shifted by a quarter step. The final energies and bands are on Γ-centred meshes, of 1×1×6 in r²SCAN, and 1×1×4 in HSE06 and the dielectric-dependent r²SCAN hybrid.", "search": "Classical potentials, fitted to other crystals of this sort or to this one, relaxed 7580 starts from elasticity, some after heating. DFT relaxed 2 of their low or well-known forms. The learned potential PET-MAD then relaxed 320 random leaps from the lowest, and DFT relaxed 1 of its other forms. Only neutral, stoichiometric cells of this period were tried.", "definition": "Energies are for each Å of one dislocation, as the mean of the two. The excess is over the same atoms in the perfect crystal, and depends on this cell. The core's energy is that less the array's anisotropic elastic energy, such that a lone dipole of width d along x has 2 E_core + 2 K ln(d/b). So it depends on the choice of b as the core's radius. The excess volume is the cell's over the crystal's for the same atoms, at the crystal's length along the line. Forms are compared by the core's energy, with r²SCAN's elastic energies in every method.", "known_errors": "This kind of calculation missed its check against measurements. Only 4 of 11 HSE06 level depths were within a factor of 1.5 (median error 61%), and those of partials in CdTe, ZnSe and GaN, which charge each other in these cells, were 680–850% too deep. r²SCAN matched 9 of 11 imaged forms, no better than guessing, missing AlN's edge and GaN's mixed core. Two spacings in CdTe were 1% and 11% too wide. Energies and bond lengths are unchecked. For the lowest forms of 12 partials and Lomer dislocations, a cell with 1.8 times the atoms changed the core's energy by 0.005 eV/Å (2%) on average, and the array's HSE06 gap by 0.05 eV (5%). Split and metallic cores can change several times as much. In 19 random cases, twice as many leaps from another seed found a lower form twice, by up to 0.015 eV/Å (4%), and once missed the first search's, by 0.07 eV/Å (12%). In 58 tests of r²SCAN, PBEsol and RPBE on small cells, these settings gave forces within 0.5% of those at 600 eV with the default cores.", "excess_energy_eV_per_ang": {"r²SCAN": 0.36, "HSE06": 0.373, "dielectric-dependent r²SCAN hybrid": 0.378}, "agreement": "They span 0.018 eV/Å, or 5% of their mean size.", "in_r²SCAN": {"core_energy_eV_per_ang": 0.204, "elastic_energy_eV_per_ang": 0.156, "prefactor_K_eV_per_ang": 0.138, "excess_volume_ang3_per_ang": 0.9, "crystal": {"lattice_ang": {"a": 6.558}, "stiffness_GPa": {"C11": 52, "C12": 35, "C44": 20}}}, "forms": {"energy_over_r²SCAN's_lowest_form_eV_per_ang": {"shuffle set, in the middle of a six-membered ring (rings as seen along the line)": {"r²SCAN": 0.0, "HSE06": 0.0, "dielectric-dependent r²SCAN hybrid": 0.0}, "another bonding, which relaxed from the start 'glide set, reconstructed with a double period'": {"r²SCAN": 0.01, "HSE06": 0.002, "dielectric-dependent r²SCAN hybrid": 0.009}}, "agreement": "No method puts another form more than 0.005 eV/Å below r²SCAN's lowest."}, "Kohn_Sham_levels": {"about": "In eV above the perfect crystal's valence edge, as the potential at the atoms farthest from the cores places it, and at the mesh's k-points. They include the shifts from the array's strain. Where has_gap is false, bands overlap or are partly filled. bands has up to four filled and four empty ones that reach into the gap (in a magnetic cell each is one spin's), each as its lowest and highest level, its filling, and at its end nearest mid-gap its shares within 2.3 bonds of each core (where an even spread gives 0.11).", "r²SCAN": {"crystal's_gap": 1.17, "highest_filled_level": 0.11, "lowest_empty_level": 1.12, "has_gap": true}, "HSE06": {"crystal's_gap": 1.52, "highest_filled_level": 0.12, "lowest_empty_level": 1.46, "has_gap": true, "bands": [[-0.15, 0.08, 1.0, 0.16, 0.17], [-0.15, 0.12, 1.0, 0.11, 0.11], [1.46, 2.74, 0.0, 0.13, 0.14]]}, "dielectric-dependent r²SCAN hybrid": {"crystal's_gap": 1.82, "highest_filled_level": 0.12, "lowest_empty_level": 1.75, "has_gap": true}}, "structure_in_r²SCAN": {"about": "z is along the line, and y normal to {111}. The atoms nearest to a core are given as element, x, y and z in Å from its middle, and Löwdin charge in e (less the cell's mean). Atoms count as bonded within 1.2 times the crystal's bond, and like ones that share no unlike neighbour within 1.22 times their covalent radii's sum and 1.4 bonds (1.5 if both lack a neighbour).", "cell_ang": [[24.57, -22.68, 2.32], [23.78, 22.68, -2.32], [0.0, 0.0, 9.27]], "one of the two cores": {"period_ang": 4.64, "in_9.27_ang_of_line": {"rings_of_3_4_5_or_7_atoms": {}, "atoms_without_their_four_usual_neighbours": {"Cd bonded to 3 Te": 2, "Te bonded to 3 Cd": 2}}, "shortest_and_longest_bonds_ang": {"Cd–Te": [2.71, 2.98]}, "least_and_greatest_bond_angle_deg": [84, 139], "least_and_greatest_Voronoi_volume_percent_over_the_crystal's": [-2.8, 9.9], "atoms": ["Te 0.18 -0.63 2.96 -1.05", "Te 0.18 -0.63 7.60 -1.05", "Cd -1.82 0.55 9.00 1.03", "Cd -1.82 0.55 4.36 1.03", "Cd 2.47 0.15 4.45 1.07", "Cd 2.47 0.15 9.09 1.07", "Cd 0.06 -3.40 3.42 1.08", "Cd 0.06 -3.41 8.05 1.08", "Te -1.67 3.32 8.60 -1.10", "Te -1.67 3.32 3.96 -1.10", "Te 2.37 2.94 0.77 -1.07", "Te 2.37 2.94 5.41 -1.07", "Te 3.98 -0.75 2.04 -1.06", "Te 3.98 -0.75 6.68 -1.06", "Cd 1.06 4.00 7.81 1.08", "Cd 1.06 4.00 3.17 1.08", "Te -4.27 -0.62 0.24 -1.07", "Te -4.27 -0.62 4.88 -1.07", "Te 1.36 -4.45 5.75 -1.09", "Te 1.36 -4.45 1.11 -1.09", "Te -2.64 -4.36 7.64 -1.07", "Te -2.64 -4.36 3.01 -1.07", "Cd -3.08 4.21 6.30 1.08", "Cd -3.08 4.21 1.67 1.08", "Cd -4.03 -3.48 0.65 1.08", "Cd -4.03 -3.48 5.28 1.08", "Cd 4.03 -3.55 6.23 1.08", "Cd 4.03 -3.55 1.59 1.08"]}}, "run_times": ["r²SCAN relaxations of a clean dipole's atoms and cell, in the DFT code, 2 runs (288 atoms): 45 to 57 s each on one H200.", "r²SCAN single point of a clean dipole, with a search for lower electronic states, in the DFT code (288 atoms): 33 s on one H100.", "HSE06 single point of a clean dipole, with a search for lower electronic states, in the DFT code (288 atoms): 59 s on one H200.", "dielectric-dependent r²SCAN hybrid single point of a clean dipole, with a search for lower electronic states, in the DFT code (288 atoms): 94 s on one H100.", "a search for other forms of the cores, with the learned potential PET-MAD, 2 runs (288 atoms): 324 to 330 s each on 16 vCPUs (Intel Xeon).", "r²SCAN single point of the perfect supercell, with a search for lower electronic states, in the DFT code (288 atoms): 30 s on one H200.", "HSE06 single point of the perfect supercell, with a search for lower electronic states, in the DFT code (288 atoms): 41 s on one H200.", "dielectric-dependent r²SCAN hybrid single point of the perfect supercell, with a search for lower electronic states, in the DFT code (288 atoms): 60 s on one H200."]}